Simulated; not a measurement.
{"material": "R-3c Ga₂O₃(01-12) on Pmc2₁ InGaN₂(010) [wurtzite (10-10)]", "family": "junctions of semiconductors and insulators", "design": {"substrate": "InGaN2", "film": "Ga2O3 R-3c", "fit": 1}, "method": "One abrupt interface between two stoichiometric slabs in vacuum, at 0 K, with the film strained to the substrate. Indices are on the axes of each space group's standard setting. Each crystal was relaxed beforehand in r²SCAN+rVV10 in VASP. The learned potential PET-MAD ranked its faces and endings, and with D3 chose the arrangement, and but for magnetic metals and some other magnets set the film's thinning and inner displacements and each slab's far face, which DFT holds as they are. r²SCAN+rVV10 in our DFT code (PAW, 480 eV, dipole correction) relaxed up to 6 Å on each side of the interface, and the same atoms of each slab alone, for up to three pairs of endings. The values are those of the pair with the highest work of separation less the cost of its two cuts, which is the potential's less what the bare slabs gain in DFT. Band edges are those of the unstrained bulk crystals in HSE06, plus any spin–orbit shift from r²SCAN in VASP, lined up by the atoms' potentials in each slab's middle, and followed to the interface along any field there.", "check_against_measurements": {"summary": "The valence offsets were compared with published measurements on 103 pairs, whatever face was measured, and the conduction offsets on 40, many of them derived from measured gaps. They were 0.91 and 0.93 eV off (root mean square). Half of the valence offsets were within 0.38 eV, but 19 missed by over 1 eV, and the worst by 3.9 eV. Sorted afterwards, those with a face that is said to be made neutral by a partly filled plane, or with a warning of a field, did no better than predicting no change, and those with a gap of over 6 eV were about 1.2 eV off. The work and the dipole are unchecked. About a fifth of the library was added after this comparison: most of its magnets, ordered alloys and semimetals, every crystal of over 24 atoms, and those with Pr, Nd or a noble gas.", "properties": {"valence offset": {"bar": "missed, with a mean error in a change of 0.92 eV, against a bar of 0.35 and 1.76 for predicting no change", "least_change_taken_as_resolved": "0.95 eV"}, "conduction offset": {"bar": "missed, with a mean error in a change of 0.70 eV, against a bar of 0.35 and 1.42 for predicting no change", "least_change_taken_as_resolved": "0.95 eV"}}}, "known_limit": "Our DFT code often warns that a k-mesh, which is shifted off Γ, lacks the crystal's symmetry. For 107 bulk crystals with that warning, the HSE06 gaps were within 0.1 eV of VASP's. Its effect on the slabs is untested.", "warnings": ["Under this face, InGaN₂'s ordered cell has planes with unlike shares of In and Ga, where a random alloy's are alike. So its bare levels and the values belong to this ordering and ending, and needn't be the alloy's.", "InGaN₂ is a small ordered cell, which stands for a crystal whose mixed atoms are usually disordered. Its gap and band edges may differ from a random one's by a few tenths of an eV.", "Nothing tests how far the two crystals would react in time, or whether this interface could be grown. Other faces, endings or oxygen contents can give very different values."], "caution": "Some of these results are doubtful; see the notes after them.", "substrate": {"formula": "InGaN2", "space_group": "Pmc2_1", "lattice_lengths_A": [3.341, 5.848, 5.45], "face": "(010)", "cells_in_the_ending": 1, "outer_planes_before_relaxing": "InN, GaN at 1.0 Å, GaN at 2.8 Å", "on_the_relaxed_bare_face": "each element's outermost atom lies at a depth of 0.0 Å for N, 0.2 Å for In and 0.8 Å for Ga", "hse06_gap_eV": 1.59, "r2scan_rvv10_gap_without_spin_orbit_coupling_eV": 0.82, "spin_orbit_coupling_included": true, "bare_ionisation_energy_eV": 5.82, "bare_electron_affinity_eV": 4.23}, "film": {"formula": "Ga2O3", "space_group": "R-3c", "lattice_lengths_A": [4.985, 4.985, 13.421], "face": "(01-12)", "cells_in_the_ending": 1, "outer_planes_before_relaxing": "O₂, Ga₂ at 0.3 Å, O₂ at 1.1 Å, Ga₂ at 1.9 Å", "on_the_relaxed_bare_face": "each element's outermost atom lies at a depth of 0.0 Å for O and 0.4 Å for Ga", "note": "The lattice lengths are the unstrained crystal's, and the bare levels the strained film's.", "hse06_gap_eV": 4.63, "r2scan_rvv10_gap_without_spin_orbit_coupling_eV": 3.53, "spin_orbit_coupling_included": true, "bare_ionisation_energy_eV": 8.19, "bare_electron_affinity_eV": 3.56}, "fit": "2 cells of Ga₂O₃(01-12) on 3 of InGaN₂(010), with [01-1-1] along [001], in 54.6 Å² and 196 atoms; the film is strained by +2.4% and +0.5% in the plane and −1.3% along its normal", "values": {"valence_offset_eV": -2.15, "conduction_offset_eV": 0.89, "work_of_separation_J_per_m2": 1.53, "shortest_distance_across_A": 1.96, "interface_dipole_eV": 0.21, "alignment": "straddling (type I), with the lower conduction edge in InGaN₂ and the higher valence edge in InGaN₂"}, "standard_errors": {}, "definitions": {"valence_offset_eV": "The film's valence edge less the substrate's.", "conduction_offset_eV": "The film's conduction edge less the substrate's.", "work_of_separation_J_per_m2": "The energy to part the interface into two relaxed slabs, with the film still strained.", "shortest_distance_across_A": "The shortest distance between an atom of the substrate and one of the film.", "interface_dipole_eV": "How far joining raises the film's levels against the substrate's, from where a common vacuum level puts them."}, "search": ["the learned potential PET-MAD, with D3's dispersion, relaxed 32 placings of 2 pairs of endings, and has a work of separation of 1.51 J/m² for this one", "InGaN₂ ends, before relaxing and in one cell of its face, in InN, GaN at 1.0 Å, GaN at 2.8 Å", "Ga₂O₃ ends, before relaxing and in one cell of its face, in O₂, Ga₂ at 0.3 Å, O₂ at 1.1 Å, Ga₂ at 1.9 Å", "InGaN₂'s indices are on its ordered cell's axes, and its (010) is the (10-10) face of its parent wurtzite"], "other_endings": ["in the same DFT with InGaN₂ ending in GaN, InN at 1.0 Å, which ranks 0.11 J/m² behind: valence offset −2.21 eV, conduction offset +0.83 eV, dipole −0.58 eV and work of separation 1.48 J/m², with a bare ionisation energy of 6.57 eV for InGaN₂ and O–Ga nearest across (its joined cell's furthest atom, of N, moved 0.73 Å)"], "bonding": "shortest distance across 1.96 Å (Ga–N, the film's atom first); contacts within 1.17 times their covalent radii and 0.7 Å of both atoms' shortest: Ga–N 3.7 per nm² at 1.96 Å, O–In 5.5 per nm² at 2.12–2.26 Å", "structure": {"cell_A": [[0.0, 5.45, 0.0], [-10.023, 0.0, 0.0], [0.0, 0.0, 53.76]], "symbols": "In N Ga N N Ga N In In N Ga N N Ga N In In N Ga N N Ga N In In N Ga N N Ga N In In N Ga N N Ga N In In N Ga N N Ga N In In N Ga N N Ga N In In N Ga N N Ga N In In N Ga N N Ga N In In N Ga N N Ga N In In N Ga N N Ga N In In N Ga N N Ga N In O O Ga Ga O O Ga Ga O O O O Ga Ga O O Ga Ga O O O O Ga Ga O O Ga Ga O O O O Ga Ga O O Ga Ga O O O O Ga Ga O O Ga Ga O O O O Ga Ga O O Ga Ga O O O O Ga Ga O O Ga Ga O O O O Ga Ga O O Ga Ga O O O O Ga Ga O O Ga Ga O O O O Ga Ga O O Ga Ga O O", "substrate_atoms": 96, "positions_from_the_learned_potential_A": [[-6.68, 5.25, 7.22], [-6.68, 3.22, 6.99], [-5.01, 2.71, 7.83], [-5.01, 0.78, 8.03], [-5.01, 3.5, 9.68], [-5.01, 5.43, 9.86], [-6.68, 0.57, 10.71], [-6.68, 2.74, 10.75], [-6.68, 5.45, 12.79], [-6.68, 3.28, 12.86], [-5.01, 2.72, 13.77], [-5.01, 0.77, 13.86], [-5.01, 3.5, 15.54], [-5.01, 5.44, 15.64], [-6.68, 0.55, 16.55], [-6.68, 2.72, 16.62], [-6.68, 5.45, 18.64], [-6.68, 3.28, 18.7], [-5.01, 2.72, 19.61], [-5.01, 0.77, 19.71], [-5.01, 3.5, 21.39], [-5.01, 5.44, 21.49], [-6.68, 0.55, 22.4], [-6.68, 2.72, 22.46], [-6.7, 0.01, 24.48], [-6.67, 3.29, 24.51], [-5.01, 2.71, 25.4], [-4.98, 0.78, 25.45], [-5.05, 3.5, 27.18], [-5.06, 5.44, 27.23], [-6.66, 0.55, 27.99], [-6.76, 2.6, 28.11], [-3.34, 5.25, 7.22], [-3.34, 3.22, 6.99], [-1.67, 2.71, 7.83], [-1.67, 0.78, 8.03], [-1.67, 3.5, 9.68], [-1.67, 5.43, 9.86], [-3.34, 0.57, 10.71], [-3.34, 2.74, 10.75], [-3.34, 5.45, 12.79], [-3.34, 3.28, 12.86], [-1.67, 2.72, 13.77], [-1.67, 0.77, 13.86], [-1.67, 3.5, 15.54], [-1.67, 5.44, 15.64], [-3.34, 0.55, 16.55], [-3.34, 2.72, 16.62], [-3.34, 5.45, 18.64], [-3.34, 3.28, 18.7], [-1.67, 2.72, 19.61], [-1.67, 0.77, 19.71], [-1.67, 3.5, 21.39], [-1.67, 5.44, 21.49], [-3.34, 0.55, 22.4], [-3.34, 2.72, 22.46], [-3.28, 0.01, 24.5], [-3.29, 3.28, 24.58], [-1.63, 2.73, 25.53], [-1.66, 0.79, 25.73], [-1.58, 3.54, 27.39], [-1.67, 0.04, 27.58], [-3.51, 0.57, 28.25], [-3.38, 2.72, 28.15], [-0.0, 5.25, 7.22], [-10.02, 3.22, 6.99], [-8.35, 2.71, 7.83], [-8.35, 0.78, 8.03], [-8.35, 3.5, 9.68], [-8.35, 5.43, 9.86], [-10.02, 0.57, 10.71], [-10.02, 2.74, 10.75], [0.0, 5.45, 12.79], [0.0, 3.28, 12.86], [-8.35, 2.72, 13.77], [-8.35, 0.77, 13.86], [-8.35, 3.5, 15.54], [-8.35, 5.44, 15.64], [0.0, 0.55, 16.55], [0.0, 2.72, 16.62], [0.0, 5.45, 18.64], [0.0, 3.28, 18.7], [-8.35, 2.72, 19.61], [-8.35, 0.77, 19.71], [-8.35, 3.5, 21.39], [-8.35, 5.44, 21.49], [0.0, 0.55, 22.4], [0.0, 2.72, 22.46], [-0.05, 0.01, 24.51], [-0.05, 3.3, 24.53], [-8.37, 2.73, 25.35], [-8.4, 0.81, 25.5], [-8.36, 3.56, 27.04], [-8.32, 0.01, 27.3], [-9.92, 0.6, 28.44], [-9.82, 2.78, 28.32], [-7.56, 0.01, 46.77], [-8.55, 2.73, 46.77], [-9.13, 4.54, 46.35], [-1.96, 1.81, 46.35], [-0.81, 3.32, 45.82], [-0.25, 0.6, 45.82], [-1.74, 4.84, 45.02], [-9.35, 2.12, 45.02], [-8.51, 4.1, 44.57], [-7.59, 1.38, 44.57], [-0.06, 2.28, 43.24], [-1.01, 5.01, 43.24], [-1.79, 1.52, 42.86], [-9.3, 4.24, 42.86], [-8.32, 0.29, 42.13], [-7.78, 3.02, 42.13], [-9.3, 1.8, 41.39], [-1.79, 4.52, 41.39], [-1.03, 1.02, 41.05], [-0.05, 3.75, 41.04], [-7.56, 4.68, 39.63], [-8.54, 1.96, 39.63], [-9.31, 3.91, 39.29], [-1.79, 1.18, 39.29], [-0.8, 2.69, 38.55], [-0.27, 5.41, 38.55], [-1.79, 4.19, 37.8], [-9.31, 1.47, 37.81], [-8.54, 3.42, 37.46], [-7.56, 0.69, 37.46], [-0.05, 1.62, 36.05], [-1.02, 4.35, 36.05], [-1.79, 0.85, 35.7], [-9.3, 3.58, 35.71], [-8.3, 5.07, 34.98], [-7.77, 2.36, 35.0], [-9.29, 1.1, 34.29], [-1.81, 3.84, 34.28], [-1.0, 0.34, 33.84], [-0.09, 3.07, 33.92], [-7.55, 3.89, 32.53], [-8.56, 1.34, 32.58], [-9.22, 3.08, 32.26], [-1.81, 0.61, 32.17], [-0.62, 1.87, 31.22], [-0.06, 4.39, 31.24], [-1.72, 3.49, 30.92], [-9.41, 0.46, 30.34], [-8.13, 2.92, 29.79], [-7.58, 0.16, 30.55], [-2.54, 0.01, 46.77], [-3.54, 2.73, 46.77], [-4.12, 4.54, 46.35], [-6.97, 1.81, 46.35], [-5.83, 3.32, 45.82], [-5.27, 0.6, 45.82], [-6.75, 4.84, 45.02], [-4.34, 2.12, 45.02], [-3.5, 4.1, 44.57], [-2.58, 1.38, 44.57], [-5.07, 2.28, 43.24], [-6.02, 5.01, 43.24], [-6.81, 1.52, 42.86], [-4.29, 4.24, 42.86], [-3.31, 0.29, 42.13], [-2.77, 3.02, 42.13], [-4.29, 1.8, 41.39], [-6.8, 4.52, 41.39], [-6.04, 1.02, 41.05], [-5.06, 3.75, 41.04], [-2.55, 4.68, 39.63], [-3.53, 1.96, 39.63], [-4.3, 3.91, 39.29], [-6.8, 1.18, 39.29], [-5.82, 2.69, 38.55], [-5.28, 5.41, 38.55], [-6.8, 4.19, 37.8], [-4.3, 1.47, 37.81], [-3.53, 3.42, 37.46], [-2.55, 0.69, 37.46], [-5.06, 1.62, 36.05], [-6.04, 4.35, 36.05], [-6.8, 0.85, 35.7], [-4.29, 3.58, 35.71], [-3.31, 5.08, 34.97], [-2.78, 2.33, 34.99], [-4.29, 1.13, 34.21], [-6.77, 3.87, 34.23], [-6.03, 0.39, 33.77], [-5.04, 3.1, 33.84], [-2.56, 3.87, 32.56], [-3.53, 1.27, 32.46], [-4.29, 3.12, 32.02], [-6.8, 0.93, 32.09], [-5.79, 2.23, 31.2], [-5.07, 4.72, 31.02], [-6.83, 3.89, 30.78], [-3.9, 0.51, 30.18], [-3.25, 2.59, 30.25], [-2.2, 5.28, 30.48]], "relaxed_positions_A": [[-6.68, 5.25, 7.22], [-6.68, 3.22, 6.99], [-5.01, 2.71, 7.83], [-5.01, 0.78, 8.03], [-5.01, 3.5, 9.68], [-5.01, 5.43, 9.86], [-6.68, 0.57, 10.71], [-6.68, 2.74, 10.75], [-6.68, 5.45, 12.79], [-6.68, 3.28, 12.86], [-5.01, 2.72, 13.77], [-5.01, 0.77, 13.86], [-5.01, 3.5, 15.54], [-5.01, 5.44, 15.64], [-6.68, 0.55, 16.55], [-6.68, 2.72, 16.62], [-6.68, 5.45, 18.64], [-6.68, 3.28, 18.7], [-5.01, 2.72, 19.61], [-5.01, 0.77, 19.71], [-5.01, 3.5, 21.39], [-5.01, 5.44, 21.49], [-6.68, 0.55, 22.4], [-6.68, 2.72, 22.46], [-6.7, 0.01, 24.48], [-6.67, 3.29, 24.52], [-5.01, 2.7, 25.41], [-4.98, 0.77, 25.44], [-5.05, 3.49, 27.19], [-5.08, 5.44, 27.22], [-6.65, 0.53, 28.04], [-6.76, 2.58, 28.13], [-3.34, 5.25, 7.22], [-3.34, 3.22, 6.99], [-1.67, 2.71, 7.83], [-1.67, 0.78, 8.03], [-1.67, 3.5, 9.68], [-1.67, 5.43, 9.86], [-3.34, 0.57, 10.71], [-3.34, 2.74, 10.75], [-3.34, 5.45, 12.79], [-3.34, 3.28, 12.86], [-1.67, 2.72, 13.77], [-1.67, 0.77, 13.86], [-1.67, 3.5, 15.54], [-1.67, 5.44, 15.64], [-3.34, 0.55, 16.55], [-3.34, 2.72, 16.62], [-3.34, 5.45, 18.64], [-3.34, 3.28, 18.7], [-1.67, 2.72, 19.61], [-1.67, 0.77, 19.71], [-1.67, 3.5, 21.39], [-1.67, 5.44, 21.49], [-3.34, 0.55, 22.4], [-3.34, 2.72, 22.46], [-3.27, 0.01, 24.51], [-3.29, 3.28, 24.59], [-1.63, 2.73, 25.53], [-1.66, 0.78, 25.74], [-1.58, 3.53, 27.41], [-1.67, 0.04, 27.58], [-3.52, 0.56, 28.24], [-3.38, 2.71, 28.16], [-0.0, 5.25, 7.22], [-10.02, 3.22, 6.99], [-8.35, 2.71, 7.83], [-8.35, 0.78, 8.03], [-8.35, 3.5, 9.68], [-8.35, 5.43, 9.86], [-10.02, 0.57, 10.71], [-10.02, 2.74, 10.75], [0.0, 5.45, 12.79], [0.0, 3.28, 12.86], [-8.35, 2.72, 13.77], [-8.35, 0.77, 13.86], [-8.35, 3.5, 15.54], [-8.35, 5.44, 15.64], [0.0, 0.55, 16.55], [0.0, 2.72, 16.62], [0.0, 5.45, 18.64], [0.0, 3.28, 18.7], [-8.35, 2.72, 19.61], [-8.35, 0.77, 19.71], [-8.35, 3.5, 21.39], [-8.35, 5.44, 21.49], [0.0, 0.55, 22.4], [0.0, 2.72, 22.46], [-0.05, 0.01, 24.51], [-0.04, 3.29, 24.54], [-8.37, 2.73, 25.36], [-8.39, 0.8, 25.51], [-8.35, 3.55, 27.07], [-8.3, 0.01, 27.31], [-9.92, 0.59, 28.45], [-9.82, 2.76, 28.32], [-7.56, 0.01, 46.77], [-8.55, 2.73, 46.77], [-9.14, 4.53, 46.35], [-1.96, 1.81, 46.35], [-0.82, 3.32, 45.82], [-0.26, 0.59, 45.82], [-1.74, 4.84, 45.02], [-9.36, 2.12, 45.02], [-8.52, 4.1, 44.57], [-7.6, 1.37, 44.57], [-0.06, 2.28, 43.25], [-1.02, 5.0, 43.24], [-1.8, 1.52, 42.86], [-9.3, 4.24, 42.86], [-8.33, 0.29, 42.13], [-7.79, 3.02, 42.13], [-9.31, 1.8, 41.39], [-1.79, 4.52, 41.39], [-1.03, 1.02, 41.05], [-0.05, 3.75, 41.05], [-7.57, 4.68, 39.63], [-8.55, 1.95, 39.63], [-9.31, 3.9, 39.29], [-1.79, 1.18, 39.29], [-0.81, 2.68, 38.55], [-0.27, 5.41, 38.55], [-1.79, 4.19, 37.81], [-9.31, 1.46, 37.81], [-8.55, 3.41, 37.46], [-7.57, 0.69, 37.46], [-0.05, 1.62, 36.05], [-1.03, 4.35, 36.05], [-1.79, 0.85, 35.71], [-9.31, 3.57, 35.71], [-8.31, 5.07, 34.99], [-7.77, 2.36, 35.02], [-9.3, 1.1, 34.29], [-1.81, 3.83, 34.28], [-1.01, 0.34, 33.85], [-0.08, 3.07, 33.92], [-7.57, 3.9, 32.55], [-8.55, 1.34, 32.6], [-9.23, 3.08, 32.24], [-1.82, 0.62, 32.17], [-0.63, 1.88, 31.24], [-0.08, 4.42, 31.27], [-1.73, 3.5, 30.93], [-9.4, 0.45, 30.33], [-8.16, 2.89, 29.85], [-7.59, 0.13, 30.56], [-2.55, 0.01, 46.77], [-3.54, 2.73, 46.77], [-4.13, 4.53, 46.35], [-6.97, 1.81, 46.35], [-5.83, 3.32, 45.82], [-5.27, 0.59, 45.82], [-6.76, 4.84, 45.02], [-4.34, 2.12, 45.02], [-3.5, 4.1, 44.57], [-2.58, 1.37, 44.57], [-5.07, 2.28, 43.25], [-6.03, 5.0, 43.24], [-6.81, 1.52, 42.86], [-4.29, 4.24, 42.86], [-3.31, 0.29, 42.13], [-2.78, 3.02, 42.13], [-4.3, 1.8, 41.39], [-6.8, 4.52, 41.39], [-6.04, 1.02, 41.05], [-5.06, 3.75, 41.05], [-2.56, 4.68, 39.63], [-3.53, 1.95, 39.63], [-4.3, 3.9, 39.29], [-6.8, 1.18, 39.29], [-5.82, 2.68, 38.55], [-5.28, 5.41, 38.55], [-6.8, 4.19, 37.81], [-4.3, 1.46, 37.81], [-3.53, 3.41, 37.46], [-2.56, 0.69, 37.46], [-5.06, 1.62, 36.05], [-6.04, 4.35, 36.05], [-6.81, 0.85, 35.71], [-4.3, 3.57, 35.71], [-3.31, 5.08, 34.98], [-2.78, 2.33, 35.01], [-4.29, 1.13, 34.22], [-6.78, 3.86, 34.23], [-6.04, 0.39, 33.79], [-5.05, 3.1, 33.85], [-2.57, 3.87, 32.58], [-3.54, 1.28, 32.49], [-4.29, 3.11, 32.03], [-6.8, 0.9, 32.09], [-5.8, 2.22, 31.23], [-5.09, 4.73, 31.06], [-6.84, 3.86, 30.8], [-3.92, 0.48, 30.15], [-3.26, 2.6, 30.27], [-2.23, 5.29, 30.49]], "largest_force_eV_per_A": 0.027}, "notes_on_the_results": {"warnings": ["The crystals have begun to react or mix, and the values include that. These atoms have lost at least half of their shortest bonds to their own crystal, and are bonded to the other: 1 O of Ga₂O₃ (from Ga to In)."]}, "run_times": ["structure search with the learned potential PET-MAD and D3 (196 atoms): 512 s on 16 vCPUs (AMD EPYC).", "r²SCAN+rVV10 potentials and edges of a bulk crystal in our DFT code, 2 runs (8 to 10 atoms): 4 to 5 s each on 16 vCPUs (AMD EPYC).", "HSE06 band edges of a bulk crystal in our DFT code, 2 runs (8 to 10 atoms): 7 to 22 s each on 16 vCPUs (AMD EPYC).", "r²SCAN+rVV10 relaxation of a slab in our DFT code, 5 runs (96 to 196 atoms): 56 to 961 s each on 16 vCPUs (AMD EPYC, Intel Xeon).", "r²SCAN+rVV10 single point of a slab in our DFT code, 5 runs (96 to 196 atoms): 44 to 152 s each on 16 vCPUs (AMD EPYC, Intel Xeon)."]}